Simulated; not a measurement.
{"series": "Reactions of WF6 in the gas: insertion at W–F", "what_changes": "the other molecule", "about": "These values are gathered from the members' own records, and the series may have further members that aren't given here. A pair of members is compared in the methods that have both. The methods disagree on it if two put it in opposite orders, each by more than any stated margin, and it's otherwise too close to tell if one is within that margin. Signs are counted likewise. A percentage is null where the mean size is within the margin. Agreement between methods doesn't show that they're right.", "quantities": [{"quantity": "the reaction's enthalpy at 298 K, in kJ/mol", "methods_and_checks": ["Single points in def2-TZVPD in PySCF, on ωB97X-D3(BJ) structures (or in a few cases ωB97X-V's) that the learned potential OrbMol-v2 proposed, with harmonic thermal terms. Each is one reaction of free molecules in the gas, which was listed by rule, and the pair may react faster in another way. Against measurements on small molecules, ωB97M-V missed three of our five marks. Its reaction enthalpies are off by 7 kJ/mol on average (8%) in 27 cases with no transition metal, which passed, and by 20 (24%) in 14 with one, which missed. Its 16 rates of abstraction are off threefold on average, which passed. Its 12 other rates are off twentyfold, and their changes between like cases by 106%, which missed. The worst are its only two of transition metals: Ti(NMe2)4 with NH3 is ten million times too slow, for no known reason, and Fe(CO)4 with H2, which changes spin, 20,000 times too fast. Its 20 activation energies are off by 7 kJ/mol (42%), which missed. In that order CCSD(T), which lacks that Ti case, is off by 6%, 16%, elevenfold, eightfold and 21%. Four more cases have no calculated rate. Nearly all the rates are of silanes and germanes, and none is of Mo, W, Ru, Rh or Ir, nor of an exchange between centres, a silylation, an addition to an oxo or a transfer of O."], "members": [{"member": "WF6 + GeH2 → W(GeH2F)F5", "note": "Its own record has doubts.", "ωB97M-V": -61.9, "PW6B95-D3(BJ)": -70.0, "PBE0-D3(BJ)": -77.5, "r²SCAN-D4": -72.1}, {"member": "WF6 + SiCl2 → W(SiCl2F)F5", "note": "Its own record has doubts.", "ωB97M-V": -106.8, "PW6B95-D3(BJ)": -114.4, "PBE0-D3(BJ)": -121.1, "r²SCAN-D4": -117.2}, {"member": "WF6 + SiF2 → W(SiF3)F5", "note": "Its own record has doubts.", "ωB97M-V": -93.8, "PW6B95-D3(BJ)": -103.1, "PBE0-D3(BJ)": -111.3, "r²SCAN-D4": -111.4}, {"member": "WF6 + SiH2 → W(SiH2F)F5", "note": "Its own record has doubts.", "ωB97M-V": -191.4, "PW6B95-D3(BJ)": -203.7, "PBE0-D3(BJ)": -206.0, "r²SCAN-D4": -200.8}, {"member": "WF6 + SiHCl → W(SiHClF)F5", "note": "Its own record has doubts.", "ωB97M-V": -157.1, "PW6B95-D3(BJ)": -166.5, "PBE0-D3(BJ)": -171.1, "r²SCAN-D4": -166.9}], "agreement": {"margin": 4.0, "all methods": {"on_each_member's_sign": {"agree": 5, "disagree": 0}, "on_each_pair's_order": {"agree": 10, "disagree": 0}}, "PW6B95-D3(BJ) against ωB97M-V": {"on_each_member's_sign": {"agree": 5, "disagree": 0}, "on_each_pair's_order": {"agree": 10, "disagree": 0}, "mean_difference": -9.34, "mean_absolute_difference_as_percent_of_the_mean_size": 7.6, "mean_absolute_difference_in_changes_between_members_as_percent_of_their_mean_size": 3.3}, "PBE0-D3(BJ) against ωB97M-V": {"on_each_member's_sign": {"agree": 5, "disagree": 0}, "on_each_pair's_order": {"agree": 10, "disagree": 0}, "mean_difference": -15.2, "mean_absolute_difference_as_percent_of_the_mean_size": 12.4, "mean_absolute_difference_in_changes_between_members_as_percent_of_their_mean_size": 2.6}, "r²SCAN-D4 against ωB97M-V": {"on_each_member's_sign": {"agree": 5, "disagree": 0}, "on_each_pair's_order": {"agree": 10, "disagree": 0}, "mean_difference": -11.5, "mean_absolute_difference_as_percent_of_the_mean_size": 9.4, "mean_absolute_difference_in_changes_between_members_as_percent_of_their_mean_size": 5.3}}}, {"quantity": "the enthalpy of the fastest path's highest saddle over the free reactants at 298 K, in kJ/mol", "methods_and_checks": ["Single points in def2-TZVPD in PySCF, on ωB97X-D3(BJ) structures (or in a few cases ωB97X-V's) that the learned potential OrbMol-v2 proposed, with harmonic thermal terms. Each is one reaction of free molecules in the gas, which was listed by rule, and the pair may react faster in another way. Against measurements on small molecules, ωB97M-V missed three of our five marks. Its reaction enthalpies are off by 7 kJ/mol on average (8%) in 27 cases with no transition metal, which passed, and by 20 (24%) in 14 with one, which missed. Its 16 rates of abstraction are off threefold on average, which passed. Its 12 other rates are off twentyfold, and their changes between like cases by 106%, which missed. The worst are its only two of transition metals: Ti(NMe2)4 with NH3 is ten million times too slow, for no known reason, and Fe(CO)4 with H2, which changes spin, 20,000 times too fast. Its 20 activation energies are off by 7 kJ/mol (42%), which missed. In that order CCSD(T), which lacks that Ti case, is off by 6%, 16%, elevenfold, eightfold and 21%. Four more cases have no calculated rate. Nearly all the rates are of silanes and germanes, and none is of Mo, W, Ru, Rh or Ir, nor of an exchange between centres, a silylation, an addition to an oxo or a transfer of O."], "members": [{"member": "WF6 + GeH2 → W(GeH2F)F5", "note": "Its own record has doubts.", "ωB97M-V": 18.2, "PW6B95-D3(BJ)": 10.7, "PBE0-D3(BJ)": 11.7, "r²SCAN-D4": 3.5}, {"member": "WF6 + SiCl2 → W(SiCl2F)F5", "note": "Its own record has doubts.", "ωB97M-V": 47.5, "PW6B95-D3(BJ)": 40.0, "PBE0-D3(BJ)": 39.5, "r²SCAN-D4": 36.0}, {"member": "WF6 + SiF2 → W(SiF3)F5", "note": "Its own record has doubts.", "ωB97M-V": 57.1, "PW6B95-D3(BJ)": 47.8, "PBE0-D3(BJ)": 46.9, "r²SCAN-D4": 40.0}, {"member": "WF6 + SiH2 → W(SiH2F)F5", "note": "Its own record has doubts.", "ωB97M-V": 13.1, "PW6B95-D3(BJ)": 1.4, "PBE0-D3(BJ)": 3.1, "r²SCAN-D4": -4.5}, {"member": "WF6 + SiHCl → W(SiHClF)F5", "note": "Its own record has doubts.", "ωB97M-V": 26.8, "PW6B95-D3(BJ)": 17.2, "PBE0-D3(BJ)": 18.0, "r²SCAN-D4": 11.7}], "agreement": {"margin": 4.0, "all methods": {"on_each_member's_sign": {"agree": 3, "disagree": 1, "too_close_to_tell": 1}, "on_each_pair's_order": {"agree": 9, "disagree": 0, "too_close_to_tell": 1}}, "PW6B95-D3(BJ) against ωB97M-V": {"on_each_member's_sign": {"agree": 4, "disagree": 0, "too_close_to_tell": 1}, "on_each_pair's_order": {"agree": 10, "disagree": 0}, "mean_difference": -9.12, "mean_absolute_difference_as_percent_of_the_mean_size": 28.0, "mean_absolute_difference_in_changes_between_members_as_percent_of_their_mean_size": 9.0}, "PBE0-D3(BJ) against ωB97M-V": {"on_each_member's_sign": {"agree": 4, "disagree": 0, "too_close_to_tell": 1}, "on_each_pair's_order": {"agree": 10, "disagree": 0}, "mean_difference": -8.7, "mean_absolute_difference_as_percent_of_the_mean_size": 26.7, "mean_absolute_difference_in_changes_between_members_as_percent_of_their_mean_size": 8.0}, "r²SCAN-D4 against ωB97M-V": {"on_each_member's_sign": {"agree": 3, "disagree": 1, "too_close_to_tell": 1}, "on_each_pair's_order": {"agree": 9, "disagree": 0, "too_close_to_tell": 1}, "mean_difference": -15.2, "mean_absolute_difference_as_percent_of_the_mean_size": 46.7, "mean_absolute_difference_in_changes_between_members_as_percent_of_their_mean_size": 12.4}}}]}